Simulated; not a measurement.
{"material": "amorphous Si₅₈Al₄₂ oxide", "family": "silicate, aluminate and oxynitride glasses", "design": {"Al": 42, "Mg": 0, "Sr": 0, "La": 0, "Y": 0, "Sc": 0, "Ta": 0, "Ti": 0, "nitrogen": 0}, "nominal_atomic_percent": {"Si": 20.79, "Al": 15.05, "O": 64.16}, "method": "One small cell of this glass, which a learned potential quenched from the melt. r²SCAN in the DFT code relaxed the atoms without spin, in a cell whose volume the potential had set, and HSE06 was run on the result. A gap lies between a cell's highest filled and lowest empty levels at Γ, so tail and defect states count. The formation energy is from the elements' crystals and O₂ and N₂ molecules, with no correction. The quench is many orders of magnitude faster than any real melt's, and the glass has no hydrogen or pores, so a deposited film may be denser or lighter. This composition may crystallise or unmix when it is really melted.", "check_against_measurements": "None of these values has been checked against measurements.", "atoms_in_the_cell": {"Al": 12, "O": 52, "Si": 17}, "shows_crystalline_order": false, "formation_energy_ev_per_atom": -2.966, "r2scan_gap_ev": 4.652, "hse06_gap_ev": 5.765, "relaxation": {"converged": true, "steps": 5, "energy_change_ev": -0.085, "largest_force_left_ev_per_angstrom": 0.057}, "structure_from_the_learned_potential": {"cubic_cell_side_angstrom": 10.416, "positions_angstrom": {"Al": [[9.017, 6.711, 2.792], [9.187, 0.605, 6.607], [1.314, 4.093, 9.168], [1.63, 0.156, 1.87], [3.365, 2.136, 4.769], [7.202, 4.68, 5.639], [3.031, 1.878, 7.793], [0.826, 10.005, 8.994], [3.658, 8.372, 0.865], [4.709, 3.038, 9.522], [10.017, 5.508, 0.563], [10.019, 8.968, 1.295]], "O": [[2.893, 3.208, 9.032], [5.14, 9.799, 8.102], [4.649, 2.172, 0.587], [9.945, 0.251, 8.112], [5.311, 0.772, 2.809], [9.972, 5.231, 2.52], [0.614, 3.892, 4.735], [0.864, 9.816, 0.373], [7.133, 1.672, 1.285], [2.882, 0.723, 3.812], [9.663, 7.673, 4.024], [0.703, 3.827, 7.578], [7.493, 8.651, 7.658], [3.477, 3.659, 3.93], [9.367, 10.008, 5.208], [1.372, 6.549, 6.887], [5.719, 3.452, 2.638], [0.434, 9.617, 2.865], [1.371, 1.787, 1.52], [3.286, 8.422, 6.907], [7.09, 0.714, 6.957], [6.098, 4.007, 9.326], [7.308, 6.845, 2.728], [0.438, 3.835, 0.322], [9.678, 2.771, 2.628], [4.699, 6.075, 2.988], [8.522, 9.78, 1.158], [7.417, 6.209, 6.42], [2.727, 7.437, 2.056], [8.455, 4.437, 4.444], [9.855, 2.085, 6.083], [1.277, 8.789, 5.288], [2.887, 6.807, 4.779], [8.445, 4.99, 0.011], [4.872, 1.675, 5.561], [4.275, 8.772, 3.764], [3.291, 9.965, 1.633], [0.963, 8.352, 8.631], [5.645, 4.839, 4.932], [6.917, 3.236, 6.59], [4.841, 2.049, 7.987], [3.467, 8.44, 9.602], [6.901, 6.527, 8.984], [9.41, 1.652, 0.204], [2.233, 2.296, 6.215], [0.822, 5.821, 9.471], [9.345, 6.816, 8.024], [2.577, 0.206, 8.35], [7.258, 0.265, 9.489], [9.781, 7.241, 1.185], [5.981, 5.593, 0.813], [5.299, 8.063, 1.352]], "Si": [[4.865, 4.4, 3.653], [9.779, 4.028, 3.665], [7.775, 7.029, 7.719], [2.183, 7.649, 5.996], [0.665, 3.076, 6.17], [5.671, 2.037, 1.812], [6.744, 9.977, 8.146], [5.955, 6.729, 1.92], [8.077, 0.708, 0.419], [3.627, 9.248, 8.247], [0.504, 6.902, 8.236], [10.4, 2.493, 1.19], [6.932, 5.216, 9.958], [3.556, 7.311, 3.418], [10.349, 9.056, 4.4], [4.047, 10.25, 3.095], [5.955, 1.998, 6.695]]}}, "structure_relaxed_by_dft": {"cubic_cell_side_angstrom": 10.416, "positions_angstrom": {"Al": [[9.008, 6.708, 2.805], [9.214, 0.63, 6.597], [1.303, 4.093, 9.165], [1.61, 0.144, 1.864], [3.362, 2.141, 4.756], [7.21, 4.694, 5.646], [3.031, 1.882, 7.78], [0.823, 10.002, 8.991], [3.652, 8.349, 0.875], [4.732, 3.036, 9.509], [10.006, 5.511, 0.576], [9.994, 8.963, 1.292]], "O": [[2.891, 3.208, 9.025], [5.144, 9.781, 8.132], [4.654, 2.2, 0.588], [9.995, 0.312, 8.094], [5.291, 0.788, 2.8], [9.984, 5.24, 2.524], [0.621, 3.93, 4.745], [0.847, 9.803, 0.369], [7.142, 1.701, 1.301], [2.873, 0.723, 3.805], [9.645, 7.667, 4.042], [0.678, 3.801, 7.591], [7.521, 8.662, 7.685], [3.47, 3.656, 3.916], [9.381, 10.009, 5.226], [1.369, 6.55, 6.879], [5.727, 3.461, 2.657], [0.415, 9.611, 2.86], [1.385, 1.778, 1.488], [3.288, 8.419, 6.908], [7.086, 0.711, 6.962], [6.118, 4.002, 9.29], [7.301, 6.79, 2.713], [0.436, 3.835, 0.323], [9.716, 2.776, 2.639], [4.715, 6.06, 2.998], [8.5, 9.775, 1.152], [7.442, 6.219, 6.426], [2.726, 7.401, 2.061], [8.458, 4.449, 4.438], [9.828, 2.119, 6.023], [1.276, 8.78, 5.288], [2.909, 6.804, 4.789], [8.436, 4.993, 0.032], [4.88, 1.693, 5.531], [4.256, 8.78, 3.763], [3.274, 9.949, 1.641], [0.964, 8.36, 8.599], [5.628, 4.804, 4.974], [6.956, 3.222, 6.582], [4.838, 2.057, 7.966], [3.463, 8.417, 9.606], [6.899, 6.531, 8.991], [9.414, 1.644, 0.222], [2.224, 2.297, 6.205], [0.844, 5.824, 9.464], [9.35, 6.817, 8.051], [2.585, 0.203, 8.349], [7.246, 0.292, 9.498], [9.759, 7.241, 1.191], [5.941, 5.57, 0.79], [5.292, 8.042, 1.366]], "Si": [[4.871, 4.391, 3.68], [9.782, 4.04, 3.666], [7.779, 7.035, 7.731], [2.185, 7.645, 5.992], [0.649, 3.088, 6.153], [5.672, 2.059, 1.821], [6.745, 9.983, 8.151], [5.956, 6.701, 1.905], [8.072, 0.718, 0.432], [3.626, 9.235, 8.259], [0.51, 6.904, 8.229], [10.406, 2.486, 1.196], [6.926, 5.221, 9.955], [3.576, 7.304, 3.42], [10.341, 9.047, 4.406], [4.037, 10.254, 3.092], [5.971, 2.004, 6.678]]}}, "run_times": ["a learned potential's quench at 7 K/ps in LAMMPS, 4 melts to a run, 4 runs (399 atoms): 2,667 to 3,971 s each on 4 vCPUs (AMD EPYC).", "a learned potential's quench of 6 small cells in LAMMPS (81 atoms): 175 s on 4 vCPUs (AMD EPYC).", "r²SCAN relaxation, 6 runs (78 to 81 atoms): 19 to 34 s each on 16 vCPUs (AMD EPYC, Intel Xeon).", "r²SCAN single point, 6 runs (78 to 81 atoms): 5 to 8 s each on 16 vCPUs (AMD EPYC, Intel Xeon).", "HSE06 single point, 6 runs (78 to 81 atoms): 11 to 25 s each on 16 vCPUs (AMD EPYC, Intel Xeon)."]}